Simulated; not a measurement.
{"series": "Pairs of B on a site of C with a defect on a site of C in 3C-SiC, at the charge -1", "what_changes": "the partner", "about": "These values are gathered from the members' own records, and the series may have further members that aren't given here. A pair of members is compared in the methods that have both. The methods disagree on it if two put it in opposite orders, each by more than any stated margin, and it's otherwise too close to tell if one is within that margin. Signs are counted likewise. A percentage is null where the mean size is within the margin. Agreement between methods doesn't show that they're right.", "quantities": [{"quantity": "the relaxation volume with the Fermi level tied to the valence band's edge, in Å³", "methods_and_checks": ["Plane-wave PAW DFT, from supercells' stresses, with each method on its own lattice. Against measurements, and as a share of their mean size, HSE06 missed the volumes of 12 dopants in Si, Ge, GaAs and diamond by 20% on average, the pressure shifts of 16 levels in Si, Ge, GaAs and InP by 19%, and the traceless dipoles of 6 defects in Si and diamond by 26%, with every clear sign right. Most of those levels' shifts are largely the band's own. No other host was checked, and so no oxide or nitride."], "members": [{"member": "B on a site of C", "HSE06": 9.8, "DD-r²SCAN": 9.9, "r²SCAN": 9.8}, {"member": "a vacancy of C", "HSE06": 2.5, "DD-r²SCAN": 2.9, "r²SCAN": 2.9}], "agreement": {"margin": 0.7, "all methods": {"on_each_member's_sign": {"agree": 2, "disagree": 0}, "on_each_pair's_order": {"agree": 1, "disagree": 0}}, "DD-r²SCAN against HSE06": {"on_each_member's_sign": {"agree": 2, "disagree": 0}, "on_each_pair's_order": {"agree": 1, "disagree": 0}, "mean_difference": 0.25, "mean_absolute_difference_as_percent_of_the_mean_size": 4.1, "mean_absolute_difference_in_changes_between_members_as_percent_of_their_mean_size": 4.1}, "r²SCAN against HSE06": {"on_each_member's_sign": {"agree": 2, "disagree": 0}, "on_each_pair's_order": {"agree": 1, "disagree": 0}, "mean_difference": 0.2, "mean_absolute_difference_as_percent_of_the_mean_size": 3.3, "mean_absolute_difference_in_changes_between_members_as_percent_of_their_mean_size": 5.5}}}]}